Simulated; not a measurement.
{"material": "Fdd2 Ag₂O₃(010) on I4₁/a CaMoO₄(001)", "family": "junctions of semiconductors and insulators", "design": {"substrate": "CaMoO4", "film": "Ag2O3", "fit": 1}, "method": "One abrupt interface between two stoichiometric slabs in vacuum, at 0 K, with the film strained to the substrate. Indices are on the axes of each space group's standard setting. Each crystal was relaxed beforehand in r²SCAN+rVV10 in VASP. The learned potential PET-MAD ranked its faces and endings, and with D3 chose the arrangement, and but for magnetic metals and some other magnets set the film's thinning and inner displacements and each slab's far face, which DFT holds as they are. r²SCAN+rVV10 in our DFT code (PAW, 480 eV, dipole correction) relaxed up to 6 Å on each side of the interface, and the same atoms of each slab alone, for up to three pairs of endings. The values are those of the pair with the highest work of separation less the cost of its two cuts, which is the potential's less what the bare slabs gain in DFT. Band edges are those of the unstrained bulk crystals in HSE06, plus any spin–orbit shift from r²SCAN in VASP, lined up by the atoms' potentials in each slab's middle, and followed to the interface along any field there.", "check_against_measurements": {"summary": "The valence offsets were compared with published measurements on 103 pairs, whatever face was measured, and the conduction offsets on 40, many of them derived from measured gaps. They were 0.91 and 0.93 eV off (root mean square). Half of the valence offsets were within 0.38 eV, but 19 missed by over 1 eV, and the worst by 3.9 eV. Sorted afterwards, those with a face that is said to be made neutral by a partly filled plane, or with a warning of a field, did no better than predicting no change, and those with a gap of over 6 eV were about 1.2 eV off. The work and the dipole are unchecked. About a fifth of the library was added after this comparison: most of its magnets, ordered alloys and semimetals, every crystal of over 24 atoms, and those with Pr, Nd or a noble gas.", "properties": {"valence offset": {"bar": "missed, with a mean error in a change of 0.92 eV, against a bar of 0.35 and 1.76 for predicting no change", "least_change_taken_as_resolved": "0.95 eV"}, "conduction offset": {"bar": "missed, with a mean error in a change of 0.70 eV, against a bar of 0.35 and 1.42 for predicting no change", "least_change_taken_as_resolved": "0.95 eV"}}}, "known_limit": "Our DFT code often warns that a k-mesh, which is shifted off Γ, lacks the crystal's symmetry. For 107 bulk crystals with that warning, the HSE06 gaps were within 0.1 eV of VASP's. Its effect on the slabs is untested.", "warnings": ["Nothing tests how far the two crystals would react in time, or whether this interface could be grown. Other faces, endings or oxygen contents can give very different values."], "caution": "Some of these results are doubtful; see the notes after them.", "substrate": {"formula": "CaMoO4", "space_group": "I4_1/a", "lattice_lengths_A": [5.209, 5.209, 11.305], "face": "(001)", "cells_in_the_ending": 1, "outer_planes_before_relaxing": "O₂, CaMo at 1.0 Å, O₂ at 1.9 Å, O₂ at 2.8 Å", "on_the_relaxed_bare_face": "each element's outermost atom lies at a depth of 0.0 Å for O, 1.0 Å for Mo and 1.0 Å for Ca", "hse06_gap_eV": 4.82, "r2scan_rvv10_gap_without_spin_orbit_coupling_eV": 3.75, "spin_orbit_coupling_included": true, "bare_ionisation_energy_eV": 8.49, "bare_electron_affinity_eV": 3.67}, "film": {"formula": "Ag2O3", "space_group": "Fdd2", "lattice_lengths_A": [10.478, 12.9, 3.621], "face": "(010)", "cells_in_the_ending": 1, "outer_planes_before_relaxing": "O, Ag at 0.5 Å, O at 1.1 Å, Ag at 1.7 Å", "on_the_relaxed_bare_face": "each element's outermost atom lies at a depth of 0.0 Å for O and 0.4 Å for Ag", "note": "The lattice lengths are the unstrained crystal's, and the bare levels the strained film's.", "hse06_gap_eV": 1.7, "r2scan_rvv10_gap_without_spin_orbit_coupling_eV": 0.71, "spin_orbit_coupling_included": true, "bare_ionisation_energy_eV": 7.57, "bare_electron_affinity_eV": 5.87}, "fit": "3 cells of Ag₂O₃(010) on 2 of CaMoO₄(001), with [103] along [110], in 54.3 Å² and 189 atoms; the film is strained by −0.6% and −4.1% in the plane and +2.1% along its normal", "values": {"valence_offset_eV": 1.45, "conduction_offset_eV": -1.66, "work_of_separation_J_per_m2": 1.07, "shortest_distance_across_A": 2.08, "interface_dipole_eV": 0.53, "alignment": "straddling (type I), with the lower conduction edge in Ag₂O₃ and the higher valence edge in Ag₂O₃"}, "standard_errors": {}, "definitions": {"valence_offset_eV": "The film's valence edge less the substrate's.", "conduction_offset_eV": "The film's conduction edge less the substrate's.", "work_of_separation_J_per_m2": "The energy to part the interface into two relaxed slabs, with the film still strained.", "shortest_distance_across_A": "The shortest distance between an atom of the substrate and one of the film.", "interface_dipole_eV": "How far joining raises the film's levels against the substrate's, from where a common vacuum level puts them."}, "search": ["the learned potential PET-MAD, with D3's dispersion, relaxed 32 placings, and has a work of separation of 1.06 J/m² for this one", "CaMoO₄ ends, before relaxing and in one cell of its face, in O₂, CaMo at 1.0 Å, O₂ at 1.9 Å, O₂ at 2.8 Å", "Ag₂O₃ ends, before relaxing and in one cell of its face, in O, Ag at 0.5 Å, O at 1.1 Å, Ag at 1.7 Å"], "other_endings": [], "bonding": "shortest distance across 2.08 Å (Ag–O, the film's atom first); contacts within 1.17 times their covalent radii and 0.7 Å of both atoms' shortest: Ag–O 5.5 per nm² at 2.08–2.27 Å, O–Ca 3.7 per nm² at 2.29–2.31 Å", "structure": {"cell_A": [[5.209, 5.209, 0.0], [-5.209, 5.209, 0.0], [0.0, 0.0, 56.0]], "symbols": "O O Ca Mo O O O O Ca Mo O O O O Ca Mo O O O O Ca Mo O O O O Ca Mo O O O O Ca Mo O O O O Ca Mo O O O O Ca Mo O O O O Ca Mo O O O O Ca Mo O O O O Ca Mo O O O O Ca Mo O O O O Ca Mo O O O O Ca Mo O O O Ag O Ag O O Ag O Ag O O Ag O Ag O O Ag O Ag O O Ag O Ag O O Ag O Ag O O Ag O Ag O O Ag O Ag O O Ag O Ag O O Ag O Ag O O Ag O Ag O O Ag O Ag O O Ag O Ag O O Ag O Ag O O Ag O Ag O O Ag O Ag O O Ag O Ag O O Ag O Ag O O Ag O Ag O O Ag O Ag O O Ag O Ag O", "substrate_atoms": 84, "positions_from_the_learned_potential_A": [[0.88, 4.06, 6.91], [-0.88, 6.37, 6.91], [2.6, 2.6, 7.94], [-0.0, 0.0, 7.88], [3.92, 4.32, 8.79], [-3.93, 6.1, 8.79], [1.26, 3.45, 9.73], [-1.25, 6.97, 9.72], [-2.61, 5.21, 10.66], [-0.0, 2.6, 10.67], [-0.8, 9.06, 11.64], [0.8, 1.36, 11.64], [-1.81, 6.55, 12.55], [1.81, 3.87, 12.55], [0.0, 0.0, 13.51], [2.6, 2.6, 13.51], [1.34, 1.81, 14.48], [-1.34, 8.61, 14.48], [-1.34, 6.01, 15.37], [1.34, 4.41, 15.37], [0.0, 2.6, 16.34], [-2.6, 5.21, 16.34], [-3.4, 6.47, 17.31], [3.4, 3.95, 17.31], [0.8, 3.95, 18.2], [-0.8, 6.47, 18.2], [2.6, 2.6, 19.17], [0.0, 0.0, 19.17], [3.95, 4.41, 20.13], [-3.95, 6.01, 20.13], [1.25, 3.46, 21.02], [-1.26, 7.01, 21.05], [-2.61, 5.2, 21.97], [0.0, 2.61, 21.96], [-0.83, 9.0, 23.02], [0.9, 1.44, 22.94], [-1.86, 6.38, 23.89], [1.8, 3.89, 23.98], [-0.22, 10.02, 25.07], [2.3, 2.35, 24.73], [0.9, 1.66, 25.56], [-1.73, 8.07, 25.98], [0.88, 9.27, 6.91], [-0.88, 1.16, 6.91], [2.6, 7.81, 7.94], [-0.0, 5.21, 7.88], [-1.29, 4.32, 8.79], [1.28, 6.1, 8.79], [1.26, 8.66, 9.73], [-1.25, 1.76, 9.72], [2.6, 5.21, 10.66], [-0.0, 7.81, 10.67], [-0.8, 3.85, 11.64], [0.8, 6.57, 11.64], [3.4, 6.55, 12.55], [-3.4, 3.87, 12.55], [0.0, 5.21, 13.51], [-2.6, 2.6, 13.51], [1.34, 7.01, 14.48], [-1.34, 3.4, 14.48], [3.87, 6.01, 15.37], [-3.87, 4.41, 15.37], [0.0, 7.81, 16.34], [2.6, 5.21, 16.34], [1.81, 6.47, 17.31], [-1.81, 3.95, 17.31], [0.8, 9.16, 18.2], [-0.8, 1.26, 18.2], [-2.6, 2.6, 19.17], [0.0, 5.21, 19.17], [-1.26, 4.41, 20.13], [1.26, 6.01, 20.13], [1.25, 8.61, 21.03], [-1.25, 1.77, 21.03], [2.63, 5.2, 22.04], [0.01, 7.8, 22.01], [-0.85, 3.8, 22.97], [0.81, 6.55, 22.98], [3.46, 6.47, 23.96], [-3.43, 3.95, 23.79], [0.09, 5.32, 24.92], [-2.42, 2.76, 24.69], [1.49, 7.43, 25.83], [-1.2, 3.53, 25.63], [0.24, 5.57, 49.09], [1.71, 4.29, 48.68], [1.44, 8.19, 48.42], [0.25, 6.8, 47.51], [2.37, 5.48, 46.86], [-0.12, 8.05, 45.89], [2.96, 4.29, 45.38], [0.75, 5.65, 44.72], [2.98, 7.04, 44.15], [-1.87, 8.46, 43.68], [2.47, 5.86, 42.55], [3.84, 4.43, 42.09], [-0.1, 8.28, 41.47], [2.12, 6.89, 40.85], [0.75, 5.44, 40.39], [1.62, 8.05, 39.25], [1.25, 4.29, 38.79], [2.5, 5.68, 38.17], [1.24, 7.04, 37.55], [1.6, 3.25, 37.09], [0.73, 5.86, 35.96], [2.11, 4.43, 35.5], [1.63, 8.28, 34.88], [0.39, 6.89, 34.26], [2.49, 5.44, 33.8], [-0.11, 8.05, 32.67], [3.0, 4.28, 32.2], [0.77, 5.66, 31.59], [2.99, 7.02, 30.94], [-1.84, 8.48, 30.48], [2.43, 5.81, 29.39], [3.83, 4.42, 28.85], [-0.1, 8.26, 28.26], [1.99, 6.74, 27.69], [0.67, 5.34, 27.16], [-3.23, 5.57, 49.09], [-1.76, 4.29, 48.68], [-2.03, 8.19, 48.42], [-3.22, 6.8, 47.51], [-1.11, 5.48, 46.86], [1.62, 2.84, 45.89], [-0.52, 4.29, 45.38], [-2.73, 5.65, 44.72], [-0.5, 7.04, 44.15], [-0.14, 3.25, 43.68], [-1.01, 5.86, 42.55], [0.37, 4.43, 42.09], [1.63, 3.07, 41.47], [-1.35, 6.89, 40.85], [-2.72, 5.44, 40.39], [-1.85, 8.05, 39.25], [-2.22, 4.29, 38.79], [-0.97, 5.68, 38.17], [-2.23, 7.04, 37.55], [-1.87, 3.25, 37.09], [-2.74, 5.86, 35.96], [-1.37, 4.43, 35.5], [-1.84, 8.28, 34.88], [-3.09, 6.89, 34.26], [-0.98, 5.44, 33.8], [1.62, 2.84, 32.67], [-0.47, 4.28, 32.21], [-2.69, 5.65, 31.59], [-0.47, 7.03, 30.95], [-0.12, 3.25, 30.5], [-1.02, 5.84, 29.37], [0.3, 4.36, 28.85], [1.58, 2.99, 28.26], [-1.42, 6.9, 27.72], [-2.71, 5.45, 27.24], [3.72, 5.57, 49.09], [-0.02, 9.5, 48.68], [-0.29, 2.98, 48.42], [-1.49, 1.59, 47.51], [-4.58, 5.48, 46.86], [-1.86, 2.84, 45.89], [-3.99, 4.29, 45.38], [4.22, 5.65, 44.72], [1.24, 1.83, 44.15], [1.6, 8.46, 43.68], [-4.48, 5.86, 42.55], [-3.1, 4.43, 42.09], [-1.84, 3.07, 41.47], [0.39, 1.68, 40.85], [4.23, 5.44, 40.39], [-0.11, 2.84, 39.25], [-0.48, 9.5, 38.79], [-4.44, 5.68, 38.17], [-0.5, 1.83, 37.55], [-0.14, 8.46, 37.09], [4.2, 5.86, 35.96], [0.37, 9.64, 35.5], [-0.1, 3.07, 34.88], [-1.35, 1.68, 34.26], [-4.45, 5.44, 33.8], [-1.85, 2.84, 32.67], [-3.94, 4.27, 32.21], [4.25, 5.66, 31.59], [1.26, 1.81, 30.96], [1.62, 8.46, 30.5], [-4.48, 5.83, 29.42], [-3.11, 4.39, 28.88], [-1.94, 2.91, 28.26], [0.33, 1.62, 27.67], [4.21, 5.43, 27.14]], "relaxed_positions_A": [[0.88, 4.06, 6.91], [-0.88, 6.37, 6.91], [2.6, 2.6, 7.94], [-0.0, 0.0, 7.88], [3.92, 4.32, 8.79], [-3.93, 6.1, 8.79], [1.26, 3.45, 9.73], [-1.25, 6.97, 9.72], [-2.61, 5.21, 10.66], [0.0, 2.6, 10.67], [-0.8, 9.06, 11.64], [0.8, 1.36, 11.64], [-1.81, 6.55, 12.55], [1.81, 3.87, 12.55], [0.0, 0.0, 13.51], [2.6, 2.6, 13.51], [1.34, 1.81, 14.48], [-1.34, 8.61, 14.48], [-1.34, 6.01, 15.37], [1.34, 4.41, 15.37], [0.0, 2.6, 16.34], [-2.6, 5.21, 16.34], [-3.4, 6.47, 17.31], [3.4, 3.95, 17.31], [0.8, 3.95, 18.2], [-0.8, 6.47, 18.2], [2.6, 2.6, 19.17], [0.0, 0.0, 19.17], [3.95, 4.41, 20.13], [-3.95, 6.01, 20.13], [1.25, 3.46, 21.0], [-1.25, 7.01, 21.04], [-2.61, 5.2, 21.97], [0.0, 2.61, 21.94], [-0.83, 9.01, 23.01], [0.89, 1.43, 22.9], [-1.85, 6.39, 23.86], [1.79, 3.89, 23.95], [-0.21, 10.01, 25.08], [2.31, 2.35, 24.71], [0.92, 1.62, 25.52], [-1.74, 8.08, 25.96], [0.88, 9.27, 6.91], [-0.88, 1.16, 6.91], [2.6, 7.81, 7.94], [-0.0, 5.21, 7.88], [-1.29, 4.32, 8.79], [1.28, 6.1, 8.79], [1.26, 8.66, 9.73], [-1.25, 1.76, 9.72], [2.6, 5.21, 10.66], [0.0, 7.81, 10.67], [-0.8, 3.85, 11.64], [0.8, 6.57, 11.64], [3.4, 6.55, 12.55], [-3.4, 3.87, 12.55], [0.0, 5.21, 13.51], [-2.6, 2.6, 13.51], [1.34, 7.01, 14.48], [-1.34, 3.4, 14.48], [3.87, 6.01, 15.37], [-3.87, 4.41, 15.37], [0.0, 7.81, 16.34], [2.6, 5.21, 16.34], [1.81, 6.47, 17.31], [-1.81, 3.95, 17.31], [0.8, 9.16, 18.2], [-0.8, 1.26, 18.2], [-2.6, 2.6, 19.17], [0.0, 5.21, 19.17], [-1.26, 4.41, 20.13], [1.26, 6.01, 20.13], [1.24, 8.61, 21.01], [-1.26, 1.77, 21.01], [2.63, 5.2, 22.04], [0.01, 7.8, 22.01], [-0.84, 3.8, 22.96], [0.82, 6.55, 22.97], [3.45, 6.47, 23.95], [-3.42, 3.94, 23.76], [0.1, 5.33, 24.92], [-2.43, 2.76, 24.67], [1.48, 7.44, 25.8], [-1.2, 3.54, 25.61], [0.26, 5.55, 49.07], [1.73, 4.28, 48.66], [1.46, 8.18, 48.4], [0.27, 6.78, 47.49], [2.38, 5.46, 46.84], [-0.1, 8.03, 45.87], [2.97, 4.28, 45.36], [0.77, 5.63, 44.7], [2.99, 7.03, 44.13], [-1.86, 8.45, 43.66], [2.49, 5.84, 42.54], [3.86, 4.42, 42.08], [-0.08, 8.26, 41.45], [2.14, 6.87, 40.83], [0.77, 5.42, 40.37], [1.64, 8.03, 39.24], [1.27, 4.27, 38.78], [2.52, 5.66, 38.16], [1.26, 7.02, 37.53], [1.62, 3.24, 37.07], [0.75, 5.84, 35.95], [2.13, 4.42, 35.49], [1.65, 8.26, 34.86], [0.4, 6.87, 34.24], [2.51, 5.42, 33.78], [-0.1, 8.03, 32.65], [2.99, 4.26, 32.18], [0.75, 5.64, 31.58], [2.98, 7.01, 30.95], [-1.82, 8.47, 30.46], [2.46, 5.81, 29.39], [3.83, 4.42, 28.84], [-0.12, 8.24, 28.24], [1.97, 6.76, 27.7], [0.65, 5.37, 27.16], [-3.21, 5.55, 49.07], [-1.74, 4.28, 48.66], [-2.01, 8.18, 48.4], [-3.21, 6.78, 47.49], [-1.09, 5.46, 46.84], [1.63, 2.82, 45.87], [-0.5, 4.28, 45.36], [-2.71, 5.63, 44.7], [-0.48, 7.03, 44.13], [-0.12, 3.24, 43.66], [-0.99, 5.84, 42.54], [0.39, 4.42, 42.08], [1.65, 3.05, 41.45], [-1.33, 6.87, 40.83], [-2.7, 5.42, 40.37], [-1.83, 8.03, 39.24], [-2.2, 4.27, 38.78], [-0.95, 5.66, 38.16], [-2.22, 7.02, 37.53], [-1.86, 3.24, 37.07], [-2.72, 5.84, 35.95], [-1.35, 4.42, 35.49], [-1.82, 8.26, 34.86], [-3.07, 6.87, 34.24], [-0.96, 5.42, 33.78], [1.64, 2.82, 32.65], [-0.49, 4.26, 32.18], [-2.71, 5.64, 31.59], [-0.49, 7.01, 30.95], [-0.1, 3.24, 30.48], [-1.0, 5.83, 29.38], [0.31, 4.37, 28.85], [1.56, 3.0, 28.24], [-1.44, 6.89, 27.72], [-2.77, 5.48, 27.25], [3.73, 5.55, 49.07], [-0.01, 9.49, 48.66], [-0.28, 2.97, 48.4], [-1.47, 1.57, 47.49], [-4.56, 5.46, 46.84], [-1.84, 2.82, 45.87], [-3.97, 4.28, 45.36], [4.24, 5.63, 44.7], [1.26, 1.82, 44.13], [1.62, 8.45, 43.66], [-4.46, 5.84, 42.54], [-3.08, 4.42, 42.08], [-1.82, 3.05, 41.45], [0.4, 1.66, 40.83], [4.25, 5.42, 40.37], [-0.1, 2.82, 39.24], [-0.46, 9.48, 38.78], [-4.43, 5.66, 38.16], [-0.48, 1.81, 37.53], [-0.12, 8.45, 37.07], [4.22, 5.84, 35.95], [0.39, 9.62, 35.49], [-0.08, 3.05, 34.86], [-1.33, 1.66, 34.24], [-4.44, 5.42, 33.78], [-1.83, 2.82, 32.65], [-3.96, 4.26, 32.18], [4.23, 5.64, 31.58], [1.25, 1.79, 30.97], [1.64, 8.45, 30.48], [-4.46, 5.81, 29.43], [-3.11, 4.39, 28.86], [-1.92, 2.92, 28.22], [0.29, 1.64, 27.69], [4.22, 5.44, 27.14]], "largest_force_eV_per_A": 0.06}, "notes_on_the_results": {"warnings": ["Alone, the slab of Ag₂O₃ has states deep in its gap, as a face that isn't fully reconstructed does. Its bare levels, the dipole and the work may therefore be far from a real surface's, and so may the line-up where the crystals hardly bond."]}, "run_times": ["structure search with the learned potential PET-MAD and D3 (189 atoms): 565 s on 16 vCPUs (AMD EPYC).", "r²SCAN+rVV10 potentials and edges of a bulk crystal in our DFT code, 2 runs (10 to 12 atoms): 6 to 10 s each on 16 vCPUs (AMD EPYC, Intel Xeon).", "HSE06 band edges of a bulk crystal in our DFT code, 2 runs (10 to 12 atoms): 10 to 29 s each on 16 vCPUs (AMD EPYC, Intel Xeon).", "r²SCAN+rVV10 relaxation of a slab in our DFT code, 3 runs (84 to 189 atoms): 44 to 435 s each on 16 vCPUs (Intel Xeon).", "r²SCAN+rVV10 single point of a slab in our DFT code, 3 runs (84 to 189 atoms): 81 to 364 s each on 16 vCPUs (Intel Xeon)."]}